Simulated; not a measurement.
{"formula": "FrRb2HgF6", "space_group": "P2_1/c", "property": "Bader charges", "method": {"name": "r²SCAN, with Bader's analysis of the density", "program": "our DFT code", "known_error": "In our tests on over 100 crystals, our DFT code's and VASP's mean charges of an element differed by 0.01 e in the median, and by about 0.3 e at most, in perchlorates, where our DFT code's match a calculation with all the electrons."}, "notes": ["Sites are numbered by element in the order of the structure's list, and are given only where an element's atoms differ by 0.05 e or more.", "A Bader charge is not an oxidation state: in a salt it's usually smaller, and in an alloy it also counts how the atoms share the space.", "Our own script averages the atoms' charges, and gives any maximum of the density on a bond between two like atoms of a non-metal or metalloid to those atoms.", "The values leave out spin–orbit coupling.", "The remaining notes are on the crystal's structure and ground state.", "Nearly all the compounds of Fr from which the hull is built are copies of like elements' compounds, so a missing competing phase is likelier than usual.", "r²SCAN can choose the wrong magnetic order, or give one to a crystal that really has none."], "caution": "The crystal's structure or ground state is in some doubt; see the notes after the results.", "values": {"mean_charges_e": {"Fr": 0.95, "Rb": 0.91, "Hg": 1.59, "F": -0.73}, "charges_of_unlike_sites_e": {"F1": -0.67, "F2": -0.83, "F3": -0.67}, "mean_basin_volumes_Å3": {"Fr": 40.7, "Rb": 27.0, "Hg": 16.3, "F": 17.8}}, "structure": {"cell": {"a": 6.68, "b": 7.166, "c": 11.161, "beta": 123.85}, "sites": [["Fr", "2a", 0, 0, 0], ["Rb", "4e", 0.2122, 0.0387, 0.7333], ["Hg", "2d", 0.5, 0, 0.5], ["F", "4e", 0.2179, 0.1603, 0.4778], ["F", "4e", 0.2102, 0.7427, 0.8835], ["F", "4e", 0.4297, 0.1038, 0.3039]], "relaxed_in": "r²SCAN", "starting_structure": "a guess, made by putting other elements into another crystal's structure, with its cell estimated from like compounds, by learned potentials and a fit to DFT's volumes"}, "ground_state": {"method": "r²SCAN", "program": "our DFT code", "energy_above_hull_meV_per_atom": 24, "magnetic_order": "antiferromagnetic"}, "notes_on_the_results": {"notes": ["The remaining notes are on the crystal's structure and ground state.", "The ground state's band edges weren't searched for again with spin–orbit coupling, so its gap with that may be too wide.", "In r²SCAN, a gap as narrow as this crystal's is often half the real one, or less."]}, "run_times": {"this_property": ["Our DFT code, r²SCAN single point with Bader charges (40 atoms, 48 k-points, spin-polarised): 76 s on 16 vCPUs (AMD EPYC)."]}}